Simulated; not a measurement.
{"material": "amorphous Si₄₉Al₃₃Y₁₈ oxynitride with 8% N", "family": "silicate, aluminate and oxynitride glasses", "design": {"Al": 33, "Mg": 0, "Sr": 0, "La": 0, "Y": 18, "Sc": 0, "Ta": 0, "Ti": 0, "nitrogen": 8}, "nominal_atomic_percent": {"Si": 18.3, "Al": 12.32, "Y": 6.72, "O": 57.65, "N": 5.01}, "method": "One small cell of this glass, which a learned potential quenched from the melt. r²SCAN in the DFT code relaxed the atoms without spin, in a cell whose volume the potential had set, and HSE06 was run on the result. A gap lies between a cell's highest filled and lowest empty levels at Γ, so tail and defect states count. The formation energy is from the elements' crystals and O₂ and N₂ molecules, with no correction. The quench is many orders of magnitude faster than any real melt's, and the glass has no hydrogen or pores, so a deposited film may be denser or lighter. This composition may crystallise, unmix or lose nitrogen when it is really melted.", "check_against_measurements": "None of these values has been checked against measurements.", "atoms_in_the_cell": {"Al": 10, "N": 4, "O": 48, "Si": 15, "Y": 6}, "shows_crystalline_order": false, "formation_energy_ev_per_atom": -2.986, "r2scan_gap_ev": 3.666, "hse06_gap_ev": 4.626, "relaxation": {"converged": true, "steps": 7, "energy_change_ev": -0.102, "largest_force_left_ev_per_angstrom": 0.06}, "structure_from_the_learned_potential": {"cubic_cell_side_angstrom": 10.304, "positions_angstrom": {"Al": [[9.343, 0.202, 1.847], [2.091, 5.501, 6.639], [3.766, 4.828, 2.181], [3.771, 8.39, 6.311], [6.977, 7.279, 1.211], [8.548, 3.59, 6.389], [1.797, 8.089, 10.2], [9.041, 5.968, 7.337], [2.369, 3.555, 4.697], [0.064, 2.764, 8.518]], "N": [[1.11, 4.823, 5.278], [5.252, 3.678, 2.007], [4.366, 2.753, 4.622], [6.595, 0.637, 8.813]], "O": [[6.134, 0.166, 6.042], [3.159, 4.028, 6.384], [5.853, 1.076, 3.345], [9.542, 9.047, 2.83], [5.71, 4.453, 6.256], [1.781, 5.298, 8.375], [4.953, 7.076, 6.826], [7.898, 3.801, 1.485], [9.679, 4.121, 3.251], [2.139, 9.433, 3.136], [9.422, 6.771, 8.9], [3.052, 1.287, 2.096], [2.474, 3.966, 2.992], [7.148, 3.153, 3.968], [9.272, 2.366, 5.382], [4.088, 6.298, 3.047], [9.593, 4.209, 7.697], [8.926, 2.138, 9.286], [7.231, 6.203, 7.32], [6.312, 5.742, 0.515], [0.658, 0.739, 1.493], [0.658, 1.597, 7.227], [6.735, 8.329, 10.028], [8.787, 5.186, 5.527], [8.563, 6.865, 1.643], [8.262, 10.194, 0.582], [4.596, 1.931, 7.281], [9.855, 7.584, 6.649], [2.585, 9.813, 6.044], [10.24, 6.723, 3.678], [2.426, 7.197, 6.219], [0.786, 7.57, 1.203], [2.531, 9.645, 0.327], [7.339, 2.669, 7.236], [9.966, 10.297, 5.273], [3.165, 7.074, 9.759], [1.61, 1.905, 4.771], [6.497, 3.257, 9.739], [0.974, 8.798, 8.73], [4.402, 5.018, 8.842], [6.022, 7.973, 2.468], [1.484, 2.335, 9.494], [6.228, 6.543, 4.659], [4.379, 9.582, 7.816], [8.674, 9.294, 8.409], [2.793, 4.741, 0.626], [8.771, 1.591, 2.792], [4.457, 8.519, 4.591]], "Si": [[6.43, 4.105, 0.826], [10.075, 5.222, 4.435], [7.378, 2.223, 8.817], [5.575, 2.696, 3.39], [9.833, 8.165, 8.213], [6.06, 6.039, 6.18], [5.495, 0.484, 7.486], [2.112, 10.301, 1.77], [0.309, 1.44, 5.632], [8.403, 3.189, 2.867], [7.563, 9.705, 9.547], [9.862, 7.542, 2.238], [5.156, 7.344, 3.662], [4.592, 3.262, 6.234], [2.984, 5.426, 9.446]], "Y": [[1.632, 2.842, 1.314], [0.946, 8.502, 4.989], [7.71, 0.755, 4.719], [2.298, 0.416, 8.3], [3.731, 0.444, 4.215], [5.477, 6.838, 8.943]]}}, "structure_relaxed_by_dft": {"cubic_cell_side_angstrom": 10.304, "positions_angstrom": {"Al": [[9.376, 0.213, 1.829], [2.082, 5.484, 6.657], [3.75, 4.849, 2.204], [3.777, 8.375, 6.312], [6.966, 7.312, 1.214], [8.524, 3.591, 6.357], [1.788, 8.083, 10.2], [9.052, 5.963, 7.344], [2.366, 3.552, 4.707], [0.079, 2.775, 8.499]], "N": [[1.121, 4.836, 5.259], [5.25, 3.715, 2.037], [4.367, 2.754, 4.629], [6.614, 0.671, 8.818]], "O": [[6.174, 0.196, 6.055], [3.12, 3.979, 6.418], [5.845, 1.078, 3.32], [9.523, 9.061, 2.837], [5.662, 4.474, 6.257], [1.763, 5.262, 8.393], [4.972, 7.087, 6.837], [7.888, 3.819, 1.504], [9.688, 4.1, 3.257], [2.161, 9.413, 3.137], [9.423, 6.76, 8.906], [3.078, 1.255, 2.08], [2.473, 3.951, 2.994], [7.153, 3.125, 3.973], [9.245, 2.322, 5.393], [4.077, 6.33, 3.038], [9.595, 4.199, 7.656], [8.933, 2.184, 9.293], [7.243, 6.185, 7.314], [6.279, 5.771, 0.538], [0.693, 0.718, 1.48], [0.662, 1.591, 7.211], [6.73, 8.349, 10.027], [8.781, 5.178, 5.491], [8.547, 6.877, 1.638], [8.297, 10.184, 0.571], [4.596, 1.928, 7.292], [9.874, 7.574, 6.654], [2.573, 9.795, 6.046], [10.235, 6.721, 3.662], [2.439, 7.182, 6.251], [0.758, 7.608, 1.201], [2.55, 9.623, 0.324], [7.325, 2.714, 7.256], [10.001, 10.281, 5.263], [3.142, 7.052, 9.75], [1.602, 1.9, 4.75], [6.502, 3.287, 9.763], [0.959, 8.787, 8.732], [4.393, 5.021, 8.85], [6.038, 8.009, 2.494], [1.499, 2.316, 9.47], [6.211, 6.517, 4.65], [4.402, 9.597, 7.801], [8.663, 9.279, 8.402], [2.782, 4.732, 0.632], [8.794, 1.604, 2.759], [4.466, 8.523, 4.608]], "Si": [[6.422, 4.138, 0.847], [10.077, 5.22, 4.417], [7.384, 2.266, 8.831], [5.569, 2.704, 3.397], [9.819, 8.151, 8.214], [6.065, 6.047, 6.184], [5.513, 0.501, 7.491], [2.132, 10.27, 1.768], [0.309, 1.431, 5.617], [8.402, 3.187, 2.874], [7.565, 9.712, 9.547], [9.832, 7.555, 2.244], [5.158, 7.35, 3.666], [4.575, 3.266, 6.246], [2.969, 5.406, 9.449]], "Y": [[1.69, 2.813, 1.318], [0.974, 8.482, 4.99], [7.689, 0.715, 4.666], [2.285, 0.424, 8.288], [3.742, 0.432, 4.207], [5.427, 6.86, 8.956]]}}, "run_times": ["a learned potential's quench at 7 K/ps in LAMMPS, 4 melts to a run, 4 runs (399 atoms): 2,717 to 3,785 s each on 4 vCPUs (AMD EPYC, Intel Xeon).", "a learned potential's quench of 6 small cells in LAMMPS (83 atoms): 206 s on 4 vCPUs (AMD EPYC).", "r²SCAN relaxation, 6 runs (78 to 83 atoms): 23 to 108 s each on 16 vCPUs (AMD EPYC, Intel Xeon).", "r²SCAN single point, 6 runs (78 to 83 atoms): 9 to 13 s each on 16 vCPUs (Intel Xeon).", "HSE06 single point, 6 runs (78 to 83 atoms): 24 to 38 s each on 16 vCPUs (Intel Xeon)."]}